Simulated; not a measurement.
{"series": "Adsorption of aromatic rings on amorphous SiO₂ with 2.1 OSiMe₃ and 2.1 OH per nm²", "what_changes": "the ring", "about": "These values are gathered from the members' own records, and the series may have further members that aren't given here. A pair of members is compared in the methods that have both. The methods disagree on it if two put it in opposite orders, each by more than any stated margin, and it's otherwise too close to tell if one is within that margin. Signs are counted likewise. A percentage is null where the mean size is within the margin. Agreement between methods doesn't show that they're right.", "quantities": [{"quantity": "adsorption energy, in eV", "methods_and_checks": ["Plane-wave PAW DFT, with one adsorbate in a periodic slab's cell. A learned potential proposed the poses, r²SCAN+rVV10 relaxed the best, and the other functionals took its lowest structure, which they relaxed again on metals and left as it was elsewhere, so another form may be lower in them. Each value is for the lowest structure found in which the adsorbate stays whole, counted from the clean slab and the free adsorbate, and is negative for binding. A member that reacted in every start, or in effect in its lowest structure, is missing. Reactions weren't searched for and no barrier was calculated, so a member with no remark on a lower product may be only metastable too. Members can also differ in their cell, as each one's coverage shows, and unlike surfaces in their slab's thickness and in how fully they're ended."], "members": [{"member": "C6H6", "note": "0.7 per nm²; no bond to the surface, reaching below the outermost atoms; counted from a metastable form of the clean slab; its class is unchecked against measurements", "r²SCAN+rVV10": -0.45, "rev-vdW-DF2": -0.39, "RPBE-D3": -0.43, "HSE06-D3": -0.53, "ωB97M-V": -0.49}, {"member": "pyridine", "note": "0.7 per nm²; hydrogen-bonded, reaching below the outermost atoms; counted from a metastable form of the clean slab; its class is unchecked against measurements; its own record has a doubt", "r²SCAN+rVV10": -0.81, "rev-vdW-DF2": -0.74, "RPBE-D3": -0.75, "HSE06-D3": -0.82, "ωB97M-V": -0.84}, {"member": "pyrrole", "note": "0.7 per nm²; hydrogen-bonded, reaching below the outermost atoms; counted from a metastable form of the clean slab; its class is unchecked against measurements; its own record has a doubt", "r²SCAN+rVV10": -0.6, "rev-vdW-DF2": -0.52, "RPBE-D3": -0.54, "HSE06-D3": -0.61, "ωB97M-V": -0.64}, {"member": "thiophene", "note": "0.7 per nm²; no bond to the surface, reaching below the outermost atoms; counted from a metastable form of the clean slab; its class is unchecked against measurements", "r²SCAN+rVV10": -0.49, "rev-vdW-DF2": -0.44, "RPBE-D3": -0.49, "HSE06-D3": -0.57, "ωB97M-V": -0.54}, {"member": "imidazole", "note": "0.7 per nm²; hydrogen-bonded, reaching below the outermost atoms; counted from a metastable form of the clean slab; its class is unchecked against measurements; its own record has a doubt", "r²SCAN+rVV10": -0.86, "rev-vdW-DF2": -0.77, "RPBE-D3": -0.74, "HSE06-D3": -0.85, "ωB97M-V": -0.87}, {"member": "triazole", "note": "0.7 per nm²; hydrogen-bonded, reaching below the outermost atoms; counted from a metastable form of the clean slab; its class is unchecked against measurements; its own record has a doubt", "r²SCAN+rVV10": -0.81, "rev-vdW-DF2": -0.74, "RPBE-D3": -0.73, "HSE06-D3": -0.82, "ωB97M-V": -0.84}, {"member": "benzotriazole", "note": "0.7 per nm²; hydrogen-bonded, reaching below the outermost atoms; counted from a metastable form of the clean slab; its class is unchecked against measurements; its own record has a doubt", "r²SCAN+rVV10": -0.89, "rev-vdW-DF2": -0.81, "RPBE-D3": -0.79, "HSE06-D3": -0.92, "ωB97M-V": -0.97}], "agreement": {"margin": 0.05, "all methods": {"on_each_member's_sign": {"agree": 7, "disagree": 0}, "on_each_pair's_order": {"agree": 14, "disagree": 0, "too_close_to_tell": 7}}, "rev-vdW-DF2 against r²SCAN+rVV10": {"on_each_member's_sign": {"agree": 7, "disagree": 0}, "on_each_pair's_order": {"agree": 16, "disagree": 0, "too_close_to_tell": 5}, "mean_difference": 0.0714, "mean_absolute_difference_as_percent_of_the_mean_size": 10.2, "mean_absolute_difference_in_changes_between_members_as_percent_of_their_mean_size": 7.5}, "RPBE-D3 against r²SCAN+rVV10": {"on_each_member's_sign": {"agree": 7, "disagree": 0}, "on_each_pair's_order": {"agree": 14, "disagree": 0, "too_close_to_tell": 7}, "mean_difference": 0.0629, "mean_absolute_difference_as_percent_of_the_mean_size": 9.0, "mean_absolute_difference_in_changes_between_members_as_percent_of_their_mean_size": 23.8}, "HSE06-D3 against r²SCAN+rVV10": {"on_each_member's_sign": {"agree": 7, "disagree": 0}, "on_each_pair's_order": {"agree": 15, "disagree": 0, "too_close_to_tell": 6}, "mean_difference": -0.03, "mean_absolute_difference_as_percent_of_the_mean_size": 4.7, "mean_absolute_difference_in_changes_between_members_as_percent_of_their_mean_size": 18.9}, "ωB97M-V against r²SCAN+rVV10": {"on_each_member's_sign": {"agree": 7, "disagree": 0}, "on_each_pair's_order": {"agree": 16, "disagree": 0, "too_close_to_tell": 5}, "mean_difference": -0.04, "mean_absolute_difference_as_percent_of_the_mean_size": 5.7, "mean_absolute_difference_in_changes_between_members_as_percent_of_their_mean_size": 11.5}}}]}